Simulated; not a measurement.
{"formula": "Ga2GeO4", "space_group": "Ama2", "property": "surface energy and band edges", "of": {"face": "(0 1 1)", "terminations": ["Ge, with 2 O at 0.55 Å beneath it as cut", "Ga2O2, with O at 0.67 Å beneath it as cut"]}, "method": {"name": "r²SCAN on a slab", "program": "dft"}, "notes": ["The cut breaks 4.4 Ga–O (1.85 Å) and 4.4 Ge–O (1.98 Å) bonds per nm², for the two new faces together.", "The slab's two sides differ, so its energy and stress are their means, and any pair of numbers is in the order of the terminations.", "The slab is bare and stoichiometric. A learned potential (PET-OMat) chose its cut.", "The remaining notes are on the crystal's structure and ground state.", "The gap in r²SCAN is typically 20 to 30% too narrow, by our tests."], "caution": "Some of these results are doubtful; see the notes after them.", "values": {"mean_surface_energy_J_per_m2": null, "ionisation_energy_eV": null, "electron_affinity_eV": null}, "structure": {"cell": {"a": 8.284, "b": 9.78, "c": 5.077}, "sites": [["Ga", "8c", 0.0505, 0.1667, 0], ["Ge", "4b", 0.25, 0.0807, 0.4879], ["O", "4a", 0, 0, 0.1148], ["O", "4b", 0.25, 0.1902, 0.1768], ["O", "8c", 0.0786, 0.1971, 0.6438]], "relaxed_in": "r²SCAN", "starting_structure": "a guess, made by putting other elements into another crystal's structure, and relaxing or resizing it with learned potentials", "slab": {"atoms": 70, "thickness_A": 22.5, "surface_cell": {"a": 5.51, "b": 8.28, "gamma": 90.0}}}, "ground_state": {"method": "r²SCAN", "program": "dft", "energy_above_hull_meV_per_atom": 124, "magnetic_order": "none"}, "notes_on_the_results": {"notes": ["As cut, the slab has an electric field inside, from a polar cut or from charge that passes between its sides, and it wasn't relaxed. Another termination of this face needn't have one. Such a field tilts a slab's levels, and makes its energy depend on its thickness. So its figures are unreliable, and none is given as a value."], "on_the_method": {"known_error": "None applies, since it gives no value."}}, "run_times": {"this_property": ["The learned potential PET-OMat, first guess at the structure, which DFT may not use (14 atoms): 11 s on 4 vCPUs (AMD EPYC).", "The learned potential PET-OMat, screening and relaxations of candidate slabs, 4 runs (at most 128 atoms): from 2.0 min (1 face) to 11 min (13 faces) on 16 vCPUs (AMD EPYC), summing to 22 min.", "r²SCAN single point, 23 runs: from 11 s (28 atoms, 16 k-points, cell with vacuum) to 9.8 min (140 atoms, 36 k-points, cell with vacuum) on 16 vCPUs (AMD EPYC), summing to 30 min.", "r²SCAN single point, 9 runs: from 8 s (14 atoms, 48 k-points) to 30 s (42 atoms, 6 k-points, cell with vacuum) on 4 vCPUs (AMD EPYC), summing to 2.7 min.", "r²SCAN relaxation in a fixed cell, 10 runs (cell with vacuum): from 20 s (28 atoms, 12 k-points, 6 steps) to 2.7 min (140 atoms, 4 k-points, 11 steps) on 16 vCPUs (AMD EPYC), summing to 9.1 min.", "r²SCAN single point with band energies, 5 runs (cell with vacuum): from 45 s (42 atoms, 16 k-points, bands at 38 k-points) to 3.2 min (140 atoms, 6 k-points, bands at 14 k-points) on 16 vCPUs (AMD EPYC), summing to 8.8 min.", "r²SCAN single point with band energies, 2 runs (14 atoms, bands at 1 k-point): 8 s (32 k-points) and 8 s (48 k-points) on 4 vCPUs (AMD EPYC).", "HSE06 single point with band energies (14 atoms, 32 k-points, bands at 2 k-points): 15 s on 16 vCPUs (AMD EPYC).", "HSE06 single point, 5 runs (cell with vacuum): from 30 s (28 atoms, 9 k-points) to 3.3 min (84 atoms, 4 k-points) on 16 vCPUs (AMD EPYC), summing to 7.2 min.", "Together these used 21 vCPU-hours.", "These runs were for 7 cuts of its faces together."]}}